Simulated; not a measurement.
{"series": "Paramagnetic pairs with an interstitial C in 4H-SiC, at the charge 0", "what_changes": "its partner (a small v is a vacancy)", "about": "These values are gathered from the members' own records, and the series may have further members that aren't given here. A pair of members is compared in the methods that have both. The methods disagree on it if two put it in opposite orders, each by more than any stated margin, and it's otherwise too close to tell if one is within that margin. Signs are counted likewise. A percentage is null where the mean size is within the margin. Agreement between methods doesn't show that they're right.", "quantities": [{"quantity": "the principal hyperfine coupling of ¹³C, for the shell and along the axis where it's largest in HSE06, in MHz", "methods_and_checks": ["These are calculated by DFT in VASP, in HSE06, a dielectric-dependent PBE0, r²SCAN and PBEsol, all at HSE06's static structure, with no spin–orbit coupling. Even in the hybrids, a small isotropic part can be off by tens of per cent or more for that reason, as each record's tests on radicals show. Each cell has one k-point. For the same spin density a coupling goes as 1/S. Against measured couplings, HSE06's median error in size was 7% for nuclei other than transition-metal guests' own, which passed our check, and 39% for those, which missed it: d³ and d⁵ ions were too small, and the d⁷ and d⁸ ions of Co, Ni and Cu too large."], "members": [{"member": "Al_Si, S = 1/2", "note": "on the quasi-cubic site of Si", "HSE06": 147.0, "DD-PBE0": 141.0, "r²SCAN": 157.0, "PBEsol": 128.0}, {"member": "As_Si, S = 1/2", "note": "on the hexagonal site of Si", "HSE06": 133.0, "DD-PBE0": 124.0, "r²SCAN": 176.0, "PBEsol": 107.0}, {"member": "B_C, S = 1/2", "note": "on the quasi-cubic site of C; never the lowest charge", "HSE06": 152.0, "DD-PBE0": 141.0, "r²SCAN": 185.0, "PBEsol": 117.0}, {"member": "B_Si, S = 1/2", "note": "on the hexagonal site of Si", "HSE06": 207.0, "DD-PBE0": 192.0, "r²SCAN": 266.0, "PBEsol": 155.0}, {"member": "Ga_Si, S = 1/2", "note": "on the quasi-cubic site of Si", "HSE06": 148.0, "DD-PBE0": 141.0, "r²SCAN": 159.0, "PBEsol": 129.0}, {"member": "H_i, S = 1/2", "HSE06": 156.0, "DD-PBE0": 147.0, "r²SCAN": 203.0, "PBEsol": 125.0}, {"member": "N_i, S = 1/2", "note": "never the lowest charge", "HSE06": 157.0, "DD-PBE0": 144.0, "r²SCAN": 202.0, "PBEsol": 112.0}, {"member": "P_Si, S = 1/2", "note": "on the hexagonal site of Si", "HSE06": 127.0, "DD-PBE0": 119.0, "r²SCAN": 169.0, "PBEsol": 102.0}, {"member": "Sc_Si, S = 1/2", "note": "on the quasi-cubic site of Si", "HSE06": 106.0, "DD-PBE0": 97.2, "r²SCAN": 121.0, "PBEsol": 79.5}, {"member": "V_Si, S = 1/2", "note": "on the quasi-cubic site of Si", "HSE06": -36.0, "DD-PBE0": -31.4, "r²SCAN": -28.4, "PBEsol": -23.8}], "agreement": {"margin": 1.0, "all methods": {"on_each_member's_sign": {"agree": 10, "disagree": 0}, "on_each_pair's_order": {"agree": 32, "disagree": 11, "too_close_to_tell": 2}}, "DD-PBE0 against HSE06": {"on_each_member's_sign": {"agree": 10, "disagree": 0}, "on_each_pair's_order": {"agree": 41, "disagree": 0, "too_close_to_tell": 4}, "mean_difference": -8.22, "mean_absolute_difference_as_percent_of_the_mean_size": 6.7, "mean_absolute_difference_in_changes_between_members_as_percent_of_their_mean_size": 9.0}, "r²SCAN against HSE06": {"on_each_member's_sign": {"agree": 10, "disagree": 0}, "on_each_pair's_order": {"agree": 39, "disagree": 4, "too_close_to_tell": 2}, "mean_difference": 31.3, "mean_absolute_difference_as_percent_of_the_mean_size": 22.8, "mean_absolute_difference_in_changes_between_members_as_percent_of_their_mean_size": 35.8}, "PBEsol against HSE06": {"on_each_member's_sign": {"agree": 10, "disagree": 0}, "on_each_pair's_order": {"agree": 36, "disagree": 7, "too_close_to_tell": 2}, "mean_difference": -26.6, "mean_absolute_difference_as_percent_of_the_mean_size": 21.2, "mean_absolute_difference_in_changes_between_members_as_percent_of_their_mean_size": 31.2}}}, {"quantity": "the principal hyperfine coupling of ²⁹Si, for the shell and along the axis where it's largest in HSE06, in MHz", "methods_and_checks": ["These are calculated by DFT in VASP, in HSE06, a dielectric-dependent PBE0, r²SCAN and PBEsol, all at HSE06's static structure, with no spin–orbit coupling. Even in the hybrids, a small isotropic part can be off by tens of per cent or more for that reason, as each record's tests on radicals show. Each cell has one k-point. For the same spin density a coupling goes as 1/S. Against measured couplings, HSE06's median error in size was 7% for nuclei other than transition-metal guests' own, which passed our check, and 39% for those, which missed it: d³ and d⁵ ions were too small, and the d⁷ and d⁸ ions of Co, Ni and Cu too large."], "members": [{"member": "Al_Si, S = 1/2", "note": "on the quasi-cubic site of Si", "HSE06": -111.0, "DD-PBE0": -109.0, "r²SCAN": -116.0, "PBEsol": -105.0}, {"member": "As_Si, S = 1/2", "note": "on the hexagonal site of Si. In PBEsol this coupling differs between the one k-point and a mesh by 20% of the larger.", "HSE06": -42.7, "DD-PBE0": -44.5, "r²SCAN": -43.4, "PBEsol": -49.4}, {"member": "B_C, S = 1/2", "note": "on the quasi-cubic site of C; never the lowest charge", "HSE06": -173.0, "DD-PBE0": -168.0, "r²SCAN": -172.0, "PBEsol": -154.0}, {"member": "B_Si, S = 1/2", "note": "on the hexagonal site of Si", "HSE06": -96.4, "DD-PBE0": -96.0, "r²SCAN": -101.0, "PBEsol": -93.3}, {"member": "Ga_Si, S = 1/2", "note": "on the quasi-cubic site of Si", "HSE06": -108.0, "DD-PBE0": -106.0, "r²SCAN": -112.0, "PBEsol": -101.0}, {"member": "H_i, S = 1/2", "HSE06": -101.0, "DD-PBE0": -100.0, "r²SCAN": -104.0, "PBEsol": -97.8}, {"member": "N_i, S = 1/2", "note": "never the lowest charge", "HSE06": -128.0, "DD-PBE0": -129.0, "r²SCAN": -134.0, "PBEsol": -131.0}, {"member": "P_Si, S = 1/2", "note": "on the hexagonal site of Si. In PBEsol this coupling differs between the one k-point and a mesh by 17% of the larger.", "HSE06": -52.3, "DD-PBE0": -53.5, "r²SCAN": -52.9, "PBEsol": -56.9}, {"member": "Sc_Si, S = 1/2", "note": "on the quasi-cubic site of Si", "HSE06": -109.0, "DD-PBE0": -105.0, "r²SCAN": -113.0, "PBEsol": -96.7}, {"member": "V_Si, S = 1/2", "note": "on the quasi-cubic site of Si", "HSE06": -76.6, "DD-PBE0": -90.1, "r²SCAN": -105.0, "PBEsol": -101.0}], "agreement": {"margin": 1.0, "all methods": {"on_each_member's_sign": {"agree": 10, "disagree": 0}, "on_each_pair's_order": {"agree": 39, "disagree": 4, "too_close_to_tell": 2}}, "DD-PBE0 against HSE06": {"on_each_member's_sign": {"agree": 10, "disagree": 0}, "on_each_pair's_order": {"agree": 44, "disagree": 0, "too_close_to_tell": 1}, "mean_difference": -0.31, "mean_absolute_difference_as_percent_of_the_mean_size": 3.2, "mean_absolute_difference_in_changes_between_members_as_percent_of_their_mean_size": 12.1}, "r²SCAN against HSE06": {"on_each_member's_sign": {"agree": 10, "disagree": 0}, "on_each_pair's_order": {"agree": 42, "disagree": 1, "too_close_to_tell": 2}, "mean_difference": -5.53, "mean_absolute_difference_as_percent_of_the_mean_size": 5.7, "mean_absolute_difference_in_changes_between_members_as_percent_of_their_mean_size": 17.1}, "PBEsol against HSE06": {"on_each_member's_sign": {"agree": 10, "disagree": 0}, "on_each_pair's_order": {"agree": 39, "disagree": 4, "too_close_to_tell": 2}, "mean_difference": 1.19, "mean_absolute_difference_as_percent_of_the_mean_size": 8.9, "mean_absolute_difference_in_changes_between_members_as_percent_of_their_mean_size": 31.7}}}]}